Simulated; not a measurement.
{"series": "Ideal strengths of L1₂ Al3Sc", "what_changes": "the load", "about": "These values are gathered from the members' own records, and the series may have further members that aren't given here. A pair of members is compared in the methods that have both. The methods disagree on it if two put it in opposite orders, each by more than any stated margin, and it's otherwise too close to tell if one is within that margin. Signs are counted likewise. A percentage is null where the mean size is within the margin. Agreement between methods doesn't show that they're right.", "quantities": [{"quantity": "the peak stress, in GPa", "methods_and_checks": [{"for": ["tension along [1 0 0]", "tension along [1 1 0]", "tension along [1 1 1]", "tension along [2 1 0]", "tension along [2 1 1]", "tension along [2 2 1]"], "about": "The ideal strength is the first peak of the true stress against the engineering strain, along a path that keeps the cell's periodicity and the symmetry that the load leaves. It is an upper bound for a crystal with no defects, and real ones usually fail far below it. Each functional followed its own path in VASP 6.6.1 (a patched build). On the cases calculated so far, the main method missed its check against published measurements, most of them taken from abstracts or at second hand: the limit in tension should be at least the strength of the best whiskers, nanowires and sheets, and was 2.4 times that at the median of 31 axes. But it was over 10% below in 5, mostly fcc metals along [1 1 0], whose measurements are themselves doubtful. Over all, the order was right in 84% of the pairs whose measurements differ by over 30%."}, {"for": ["compression along [1 0 0]", "compression along [1 1 0]", "compression along [1 1 1]", "uniaxial strain normal to (1 0 0)", "uniaxial strain normal to (1 1 0)", "uniaxial strain normal to (1 1 1)", "biaxial tension in (1 0 0)", "biaxial tension in (1 1 0)", "biaxial tension in (1 1 1)", "hydrostatic tension"], "about": "The ideal strength is the first peak of the true stress against the engineering strain, along a path that keeps the cell's periodicity and the symmetry that the load leaves. It is an upper bound for a crystal with no defects, and real ones usually fail far below it. Each functional followed its own path in VASP 6.6.1 (a patched build). Values of this sort haven't been checked against measurements."}, {"for": ["shear on (0 0 1) along [1 0 0]", "shear on (0 0 1) along [1 1 0]", "shear on (1 1 0) along [0 0 1]", "shear on (1 1 0) along [1 -1 0]", "shear on (1 1 1) along [-1 -1 2]", "shear on (1 1 1) along [1 -1 0]", "shear on (1 1 1) along [1 1 -2]"], "about": "The ideal strength is the first peak of the true stress against the engineering strain, along a path that keeps the cell's periodicity and the symmetry that the load leaves. It is an upper bound for a crystal with no defects, and real ones usually fail far below it. Each functional followed its own path in VASP 6.6.1 (a patched build). On the cases calculated so far, the main method missed its check against published measurements, most of them taken from abstracts or at second hand: a crystal's lowest limit in shear differed from the stress at an indenter's first pop-in by 38% (1.9 GPa) at the median of 22 crystals, and was the higher in 12, and the order was right in 83% of the pairs whose measurements differ by over 30%."}], "members": [{"member": "tension along [1 0 0]", "note": "In r²SCAN the path becomes unstable at about 13.1% strain and 15.3 GPa, which is 79% of its highest stress, by a soft phonon at q = (0.5, 0.5, 0.5). Beyond that the crystal would leave this path. It may fail there, or turn into a less symmetric form that carries more, which wasn't followed.", "r2SCAN": 19.4, "PBEsol": 18.4, "RPBE": 16.2}, {"member": "tension along [1 1 0]", "r2SCAN": 11.2, "PBEsol": 10.3, "RPBE": 9.07}, {"member": "tension along [1 1 1]", "r2SCAN": 16.2, "PBEsol": 16.2, "RPBE": 13.6}, {"member": "tension along [2 1 0]", "r2SCAN": 12.3, "PBEsol": 11.4, "RPBE": 10.0}, {"member": "tension along [2 1 1]", "note": "In r²SCAN the path becomes unstable at about 15.3% strain and 13.9 GPa, which is 88% of its highest stress, by a soft phonon at q = (0.5, 0.5, 0.5). Beyond that the crystal would leave this path. It may fail there, or turn into a less symmetric form that carries more, which wasn't followed.", "r2SCAN": 15.7, "PBEsol": 14.9, "RPBE": 13.0}, {"member": "tension along [2 2 1]", "r2SCAN": 12.6, "PBEsol": 11.8, "RPBE": 10.3}, {"member": "compression along [1 0 0]", "r2SCAN": 19.4, "PBEsol": 18.2, "RPBE": 16.5}, {"member": "compression along [1 1 0]", "note": "In r²SCAN the path becomes unstable at about 17.2% strain and 72.3 GPa, which is 34% of its highest stress, by a soft phonon at q = (0.5, 0.5, 0.5). Beyond that the crystal would leave this path. It may fail there, or turn into a less symmetric form that carries more, which wasn't followed. In r²SCAN there is no peak. The stress hadn't clearly fallen at a strain of 30.0%, where the path was ended. Its highest was 211.4 GPa. In PBEsol there is no peak. The stress hadn't clearly fallen at a strain of 30.0%, where the path was ended. Its highest was 206.4 GPa. In RPBE there is no peak. The stress hadn't clearly fallen at a strain of 30.0%, where the path was ended. Its highest was 188.7 GPa."}, {"member": "compression along [1 1 1]", "note": "In r²SCAN the path becomes unstable at about 13.9% strain and 35.8 GPa, which is 80% of its highest stress, by a soft phonon at Γ. Beyond that the crystal would leave this path. It may fail there, or turn into a less symmetric form that carries more, which wasn't followed.", "r2SCAN": 44.6, "PBEsol": 41.8, "RPBE": 37.6}, {"member": "shear on (0 0 1) along [1 0 0]", "note": "In r²SCAN the path becomes unstable at about 23.4% strain and 10.7 GPa, which is 93% of its highest stress, by a soft phonon at q = (0.5, 0.5, 0.5). Beyond that the crystal would leave this path. It may fail there, or turn into a less symmetric form that carries more, which wasn't followed.", "r2SCAN": 11.5, "PBEsol": 10.6, "RPBE": 9.37}, {"member": "shear on (0 0 1) along [1 1 0]", "note": "In r²SCAN the path becomes unstable at about 21.2% strain and 11.9 GPa, which is 92% of its highest stress, by a soft phonon at q = (0.5, 0.5, 0.5). Beyond that the crystal would leave this path. It may fail there, or turn into a less symmetric form that carries more, which wasn't followed.", "r2SCAN": 12.9, "PBEsol": 12.1, "RPBE": 10.6}, {"member": "shear on (1 1 0) along [0 0 1]", "note": "In r²SCAN the path becomes unstable at about 22.7% strain and 14.5 GPa, which is 84% of its highest stress, by a soft phonon at Γ. Beyond that the crystal would leave this path. It may fail there, or turn into a less symmetric form that carries more, which wasn't followed.", "r2SCAN": 17.2, "PBEsol": 17.5, "RPBE": 14.7}, {"member": "shear on (1 1 0) along [1 -1 0]", "r2SCAN": 10.4, "PBEsol": 9.59, "RPBE": 8.53}, {"member": "shear on (1 1 1) along [-1 -1 2]", "note": "In r²SCAN the path becomes unstable at about 19.0% strain and 10.7 GPa, which is 83% of its highest stress, by a soft phonon at q = (0.5, 0.5, 0.5). Beyond that the crystal would leave this path. It may fail there, or turn into a less symmetric form that carries more, which wasn't followed.", "r2SCAN": 12.8, "PBEsol": 11.9, "RPBE": 10.6}, {"member": "shear on (1 1 1) along [1 -1 0]", "r2SCAN": 8.37, "PBEsol": 7.74, "RPBE": 6.82}, {"member": "shear on (1 1 1) along [1 1 -2]", "r2SCAN": 7.26, "PBEsol": 6.72, "RPBE": 5.93}, {"member": "uniaxial strain normal to (1 0 0)", "note": "In r²SCAN the path becomes unstable at about 13.2% strain and 16.0 GPa, which is 83% of its highest stress, by a soft phonon at q = (0.5, 0.5, 0.5). Beyond that the crystal would leave this path. It may fail there, or turn into a less symmetric form that carries more, which wasn't followed.", "r2SCAN": 19.2, "PBEsol": 18.4, "RPBE": 16.3}, {"member": "uniaxial strain normal to (1 1 0)", "note": "In r²SCAN the path becomes unstable at about 22.4% strain and 14.7 GPa, which is 92% of its highest stress, by a soft phonon at q = (0.5, 0.5, 0.5). Beyond that the crystal would leave this path. It may fail there, or turn into a less symmetric form that carries more, which wasn't followed.", "r2SCAN": 16.0, "PBEsol": 15.5, "RPBE": 13.7}, {"member": "uniaxial strain normal to (1 1 1)", "r2SCAN": 16.1, "PBEsol": 15.9, "RPBE": 13.5}, {"member": "biaxial tension in (1 0 0)", "note": "In r²SCAN the path becomes unstable at very roughly 8.4% strain and 11.8 GPa, which is 95% of its highest stress, by a long elastic wave that runs along about (1, 0, 0) in x, y and z and moves the atoms along (0, 1, 0). The tests place it only between 11.6 and 12.4 GPa. Beyond that the crystal would leave this path. It may fail there, or turn into a less symmetric form that carries more, which wasn't followed.", "r2SCAN": 12.4, "PBEsol": 11.4, "RPBE": 10.2}, {"member": "biaxial tension in (1 1 0)", "note": "In r²SCAN the path becomes unstable at about 12.4% strain and 14.6 GPa, which is 92% of its highest stress, by a soft phonon at q = (0.5, 0.5, 0.5). Beyond that the crystal would leave this path. It may fail there, or turn into a less symmetric form that carries more, which wasn't followed.", "r2SCAN": 15.8, "PBEsol": 15.7, "RPBE": 13.7}, {"member": "biaxial tension in (1 1 1)", "note": "In r²SCAN the path becomes unstable at about 10.7% strain and 12.8 GPa, which is 89% of its highest stress, by a soft phonon at Γ. Beyond that the crystal would leave this path. It may fail there, or turn into a less symmetric form that carries more, which wasn't followed.", "r2SCAN": 14.4, "PBEsol": 14.1, "RPBE": 12.4}, {"member": "hydrostatic tension", "note": "In r²SCAN the path becomes unstable at about 11.1% strain and 14.9 GPa, which is 97% of its highest stress, by a soft phonon at q = (0.5, 0.5, 0.5). Beyond that the crystal would leave this path. It may fail there, or turn into a less symmetric form that carries more, which wasn't followed.", "r2SCAN": 15.5, "PBEsol": 15.2, "RPBE": 13.4}], "agreement": {"margin": 0.2, "all methods": {"on_each_member's_sign": {"agree": 22, "disagree": 0}, "on_each_pair's_order": {"agree": 214, "disagree": 0, "too_close_to_tell": 17}}, "PBEsol against r2SCAN": {"on_each_member's_sign": {"agree": 22, "disagree": 0}, "on_each_pair's_order": {"agree": 217, "disagree": 0, "too_close_to_tell": 14}, "mean_difference": -0.722, "mean_absolute_difference_as_percent_of_the_mean_size": 4.8, "mean_absolute_difference_in_changes_between_members_as_percent_of_their_mean_size": 9.3}, "RPBE against r2SCAN": {"on_each_member's_sign": {"agree": 22, "disagree": 0}, "on_each_pair's_order": {"agree": 214, "disagree": 0, "too_close_to_tell": 17}, "mean_difference": -2.51, "mean_absolute_difference_as_percent_of_the_mean_size": 16.2, "mean_absolute_difference_in_changes_between_members_as_percent_of_their_mean_size": 13.8}}}, {"quantity": "the strain at the peak, in per cent", "methods_and_checks": [{"for": ["tension along [1 0 0]", "tension along [1 1 0]", "tension along [1 1 1]", "tension along [2 1 0]", "tension along [2 1 1]", "tension along [2 2 1]"], "about": "The ideal strength is the first peak of the true stress against the engineering strain, along a path that keeps the cell's periodicity and the symmetry that the load leaves. It is an upper bound for a crystal with no defects, and real ones usually fail far below it. Each functional followed its own path in VASP 6.6.1 (a patched build). On the cases calculated so far, the main method missed its check against published measurements, most of them taken from abstracts or at second hand: the limit in tension should be at least the strength of the best whiskers, nanowires and sheets, and was 2.4 times that at the median of 31 axes. But it was over 10% below in 5, mostly fcc metals along [1 1 0], whose measurements are themselves doubtful. Over all, the order was right in 84% of the pairs whose measurements differ by over 30%."}, {"for": ["compression along [1 0 0]", "compression along [1 1 0]", "compression along [1 1 1]", "uniaxial strain normal to (1 0 0)", "uniaxial strain normal to (1 1 0)", "uniaxial strain normal to (1 1 1)", "biaxial tension in (1 0 0)", "biaxial tension in (1 1 0)", "biaxial tension in (1 1 1)", "hydrostatic tension"], "about": "The ideal strength is the first peak of the true stress against the engineering strain, along a path that keeps the cell's periodicity and the symmetry that the load leaves. It is an upper bound for a crystal with no defects, and real ones usually fail far below it. Each functional followed its own path in VASP 6.6.1 (a patched build). Values of this sort haven't been checked against measurements."}, {"for": ["shear on (0 0 1) along [1 0 0]", "shear on (0 0 1) along [1 1 0]", "shear on (1 1 0) along [0 0 1]", "shear on (1 1 0) along [1 -1 0]", "shear on (1 1 1) along [-1 -1 2]", "shear on (1 1 1) along [1 -1 0]", "shear on (1 1 1) along [1 1 -2]"], "about": "The ideal strength is the first peak of the true stress against the engineering strain, along a path that keeps the cell's periodicity and the symmetry that the load leaves. It is an upper bound for a crystal with no defects, and real ones usually fail far below it. Each functional followed its own path in VASP 6.6.1 (a patched build). On the cases calculated so far, the main method missed its check against published measurements, most of them taken from abstracts or at second hand: a crystal's lowest limit in shear differed from the stress at an indenter's first pop-in by 38% (1.9 GPa) at the median of 22 crystals, and was the higher in 12, and the order was right in 83% of the pairs whose measurements differ by over 30%."}], "members": [{"member": "tension along [1 0 0]", "note": "In r²SCAN the path becomes unstable at about 13.1% strain and 15.3 GPa, which is 79% of its highest stress, by a soft phonon at q = (0.5, 0.5, 0.5). Beyond that the crystal would leave this path. It may fail there, or turn into a less symmetric form that carries more, which wasn't followed.", "r2SCAN": 30.0, "PBEsol": 30.0, "RPBE": 30.0}, {"member": "tension along [1 1 0]", "r2SCAN": 17.5, "PBEsol": 17.5, "RPBE": 17.5}, {"member": "tension along [1 1 1]", "r2SCAN": 20.0, "PBEsol": 27.5, "RPBE": 27.5}, {"member": "tension along [2 1 0]", "r2SCAN": 17.5, "PBEsol": 17.5, "RPBE": 17.5}, {"member": "tension along [2 1 1]", "note": "In r²SCAN the path becomes unstable at about 15.3% strain and 13.9 GPa, which is 88% of its highest stress, by a soft phonon at q = (0.5, 0.5, 0.5). Beyond that the crystal would leave this path. It may fail there, or turn into a less symmetric form that carries more, which wasn't followed.", "r2SCAN": 22.5, "PBEsol": 22.5, "RPBE": 22.5}, {"member": "tension along [2 2 1]", "r2SCAN": 17.5, "PBEsol": 17.5, "RPBE": 17.5}, {"member": "compression along [1 0 0]", "r2SCAN": 11.4, "PBEsol": 11.5, "RPBE": 11.4}, {"member": "compression along [1 1 0]", "note": "In r²SCAN the path becomes unstable at about 17.2% strain and 72.3 GPa, which is 34% of its highest stress, by a soft phonon at q = (0.5, 0.5, 0.5). Beyond that the crystal would leave this path. It may fail there, or turn into a less symmetric form that carries more, which wasn't followed. In r²SCAN there is no peak. The stress hadn't clearly fallen at a strain of 30.0%, where the path was ended. Its highest was 211.4 GPa. In PBEsol there is no peak. The stress hadn't clearly fallen at a strain of 30.0%, where the path was ended. Its highest was 206.4 GPa. In RPBE there is no peak. The stress hadn't clearly fallen at a strain of 30.0%, where the path was ended. Its highest was 188.7 GPa."}, {"member": "compression along [1 1 1]", "note": "In r²SCAN the path becomes unstable at about 13.9% strain and 35.8 GPa, which is 80% of its highest stress, by a soft phonon at Γ. Beyond that the crystal would leave this path. It may fail there, or turn into a less symmetric form that carries more, which wasn't followed.", "r2SCAN": 19.0, "PBEsol": 19.0, "RPBE": 19.0}, {"member": "shear on (0 0 1) along [1 0 0]", "note": "In r²SCAN the path becomes unstable at about 23.4% strain and 10.7 GPa, which is 93% of its highest stress, by a soft phonon at q = (0.5, 0.5, 0.5). Beyond that the crystal would leave this path. It may fail there, or turn into a less symmetric form that carries more, which wasn't followed.", "r2SCAN": 29.8, "PBEsol": 28.0, "RPBE": 29.8}, {"member": "shear on (0 0 1) along [1 1 0]", "note": "In r²SCAN the path becomes unstable at about 21.2% strain and 11.9 GPa, which is 92% of its highest stress, by a soft phonon at q = (0.5, 0.5, 0.5). Beyond that the crystal would leave this path. It may fail there, or turn into a less symmetric form that carries more, which wasn't followed.", "r2SCAN": 28.0, "PBEsol": 28.0, "RPBE": 28.0}, {"member": "shear on (1 1 0) along [0 0 1]", "note": "In r²SCAN the path becomes unstable at about 22.7% strain and 14.5 GPa, which is 84% of its highest stress, by a soft phonon at Γ. Beyond that the crystal would leave this path. It may fail there, or turn into a less symmetric form that carries more, which wasn't followed.", "r2SCAN": 35.0, "PBEsol": 36.8, "RPBE": 35.0}, {"member": "shear on (1 1 0) along [1 -1 0]", "r2SCAN": 19.2, "PBEsol": 18.6, "RPBE": 19.2}, {"member": "shear on (1 1 1) along [-1 -1 2]", "note": "In r²SCAN the path becomes unstable at about 19.0% strain and 10.7 GPa, which is 83% of its highest stress, by a soft phonon at q = (0.5, 0.5, 0.5). Beyond that the crystal would leave this path. It may fail there, or turn into a less symmetric form that carries more, which wasn't followed.", "r2SCAN": 31.5, "PBEsol": 31.5, "RPBE": 31.5}, {"member": "shear on (1 1 1) along [1 -1 0]", "r2SCAN": 19.9, "PBEsol": 19.7, "RPBE": 20.0}, {"member": "shear on (1 1 1) along [1 1 -2]", "r2SCAN": 21.0, "PBEsol": 19.9, "RPBE": 21.0}, {"member": "uniaxial strain normal to (1 0 0)", "note": "In r²SCAN the path becomes unstable at about 13.2% strain and 16.0 GPa, which is 83% of its highest stress, by a soft phonon at q = (0.5, 0.5, 0.5). Beyond that the crystal would leave this path. It may fail there, or turn into a less symmetric form that carries more, which wasn't followed.", "r2SCAN": 30.0, "PBEsol": 30.0, "RPBE": 30.0}, {"member": "uniaxial strain normal to (1 1 0)", "note": "In r²SCAN the path becomes unstable at about 22.4% strain and 14.7 GPa, which is 92% of its highest stress, by a soft phonon at q = (0.5, 0.5, 0.5). Beyond that the crystal would leave this path. It may fail there, or turn into a less symmetric form that carries more, which wasn't followed.", "r2SCAN": 36.0, "PBEsol": 36.0, "RPBE": 36.0}, {"member": "uniaxial strain normal to (1 1 1)", "r2SCAN": 18.0, "PBEsol": 21.0, "RPBE": 21.0}, {"member": "biaxial tension in (1 0 0)", "note": "In r²SCAN the path becomes unstable at very roughly 8.4% strain and 11.8 GPa, which is 95% of its highest stress, by a long elastic wave that runs along about (1, 0, 0) in x, y and z and moves the atoms along (0, 1, 0). The tests place it only between 11.6 and 12.4 GPa. Beyond that the crystal would leave this path. It may fail there, or turn into a less symmetric form that carries more, which wasn't followed.", "r2SCAN": 10.0, "PBEsol": 9.6, "RPBE": 10.0}, {"member": "biaxial tension in (1 1 0)", "note": "In r²SCAN the path becomes unstable at about 12.4% strain and 14.6 GPa, which is 92% of its highest stress, by a soft phonon at q = (0.5, 0.5, 0.5). Beyond that the crystal would leave this path. It may fail there, or turn into a less symmetric form that carries more, which wasn't followed.", "r2SCAN": 18.0, "PBEsol": 20.0, "RPBE": 20.0}, {"member": "biaxial tension in (1 1 1)", "note": "In r²SCAN the path becomes unstable at about 10.7% strain and 12.8 GPa, which is 89% of its highest stress, by a soft phonon at Γ. Beyond that the crystal would leave this path. It may fail there, or turn into a less symmetric form that carries more, which wasn't followed.", "r2SCAN": 20.0, "PBEsol": 22.0, "RPBE": 22.0}, {"member": "hydrostatic tension", "note": "In r²SCAN the path becomes unstable at about 11.1% strain and 14.9 GPa, which is 97% of its highest stress, by a soft phonon at q = (0.5, 0.5, 0.5). Beyond that the crystal would leave this path. It may fail there, or turn into a less symmetric form that carries more, which wasn't followed.", "r2SCAN": 14.0, "PBEsol": 16.0, "RPBE": 16.0}], "agreement": {"margin": 2.0, "all methods": {"on_each_member's_sign": {"agree": 22, "disagree": 0}, "on_each_pair's_order": {"agree": 168, "disagree": 1, "too_close_to_tell": 62}}, "PBEsol against r2SCAN": {"on_each_member's_sign": {"agree": 22, "disagree": 0}, "on_each_pair's_order": {"agree": 168, "disagree": 1, "too_close_to_tell": 62}, "mean_difference": 0.65, "mean_absolute_difference_as_percent_of_the_mean_size": 4.6, "mean_absolute_difference_in_changes_between_members_as_percent_of_their_mean_size": 21.1}, "RPBE against r2SCAN": {"on_each_member's_sign": {"agree": 22, "disagree": 0}, "on_each_pair's_order": {"agree": 169, "disagree": 1, "too_close_to_tell": 61}, "mean_difference": 0.755, "mean_absolute_difference_as_percent_of_the_mean_size": 3.4, "mean_absolute_difference_in_changes_between_members_as_percent_of_their_mean_size": 16.0}}}]}